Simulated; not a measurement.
{"series": "Adsorption of the methylaluminium chlorides on a free monolayer of MoSe₂", "what_changes": "the number of Cl", "about": "These values are gathered from the members' own records, and the series may have further members that aren't given here. A pair of members is compared in the methods that have both. The methods disagree on it if two put it in opposite orders, each by more than any stated margin, and it's otherwise too close to tell if one is within that margin. Signs are counted likewise. A percentage is null where the mean size is within the margin. Agreement between methods doesn't show that they're right.", "quantities": [{"quantity": "adsorption energy, in eV", "methods_and_checks": ["Plane-wave PAW DFT, with one adsorbate in a periodic slab's cell. A learned potential proposed the poses, r²SCAN+rVV10 relaxed the best, and the other functionals took its lowest structure, which they relaxed again on metals and left as it was elsewhere, so another form may be lower in them. Each value is for the lowest structure found in which the adsorbate stays whole, counted from the clean slab and the free adsorbate, and is negative for binding. A member that reacted in every start, or in effect in its lowest structure, is missing. Reactions weren't searched for and no barrier was calculated, so a member with no remark on a lower product may be only metastable too. Members can also differ in their cell, as each one's coverage shows, and unlike surfaces in their slab's thickness and in how fully they're ended."], "members": [{"member": "AlMe3", "note": "0.7 per nm²; Al partly bonded to the surface's Se at 2.94 Å; counted from the monomer, though its vapour can be largely dimers; its class is unchecked against measurements", "r²SCAN+rVV10": -0.54, "rev-vdW-DF2": -0.5, "RPBE-D3": -0.61, "HSE06-D3": -0.81, "ωB97M-V": -0.63}, {"member": "AlMe2Cl", "note": "0.7 per nm²; Al partly bonded to the surface's Se at 2.86 Å; counted from the monomer, though its vapour can be largely dimers; its class is unchecked against measurements", "r²SCAN+rVV10": -0.58, "rev-vdW-DF2": -0.53, "RPBE-D3": -0.66, "HSE06-D3": -0.88, "ωB97M-V": -0.66}, {"member": "AlCl3", "note": "0.7 per nm²; Al bonded to the surface's Se at 2.65 Å; counted from the monomer, though its vapour can be largely dimers; its class is unchecked against measurements", "r²SCAN+rVV10": -0.78, "rev-vdW-DF2": -0.71, "RPBE-D3": -0.85, "HSE06-D3": -1.15, "ωB97M-V": -0.84}], "agreement": {"margin": 0.05, "all methods": {"on_each_member's_sign": {"agree": 3, "disagree": 0}, "on_each_pair's_order": {"agree": 2, "disagree": 0, "too_close_to_tell": 1}}, "rev-vdW-DF2 against r²SCAN+rVV10": {"on_each_member's_sign": {"agree": 3, "disagree": 0}, "on_each_pair's_order": {"agree": 2, "disagree": 0, "too_close_to_tell": 1}, "mean_difference": 0.0533, "mean_absolute_difference_as_percent_of_the_mean_size": 8.4, "mean_absolute_difference_in_changes_between_members_as_percent_of_their_mean_size": 12.5}, "RPBE-D3 against r²SCAN+rVV10": {"on_each_member's_sign": {"agree": 3, "disagree": 0}, "on_each_pair's_order": {"agree": 2, "disagree": 0, "too_close_to_tell": 1}, "mean_difference": -0.0733, "mean_absolute_difference_as_percent_of_the_mean_size": 11.6, "mean_absolute_difference_in_changes_between_members_as_percent_of_their_mean_size": 4.2}, "HSE06-D3 against r²SCAN+rVV10": {"on_each_member's_sign": {"agree": 3, "disagree": 0}, "on_each_pair's_order": {"agree": 2, "disagree": 0, "too_close_to_tell": 1}, "mean_difference": -0.313, "mean_absolute_difference_as_percent_of_the_mean_size": 49.5, "mean_absolute_difference_in_changes_between_members_as_percent_of_their_mean_size": 41.7}, "ωB97M-V against r²SCAN+rVV10": {"on_each_member's_sign": {"agree": 3, "disagree": 0}, "on_each_pair's_order": {"agree": 2, "disagree": 0, "too_close_to_tell": 1}, "mean_difference": -0.0767, "mean_absolute_difference_as_percent_of_the_mean_size": 12.1, "mean_absolute_difference_in_changes_between_members_as_percent_of_their_mean_size": 12.5}}}]}